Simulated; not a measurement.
{"formula": "SrBi7Ti6O24", "space_group": "P1", "property": "band gap", "method": {"name": "HSE06, without phonons or spin–orbit coupling, but for the values that name the coupling", "program": "dft", "known_error": "We have no test on such magnets, and in our tests on 44 magnetic insulators of 3d metals HSE06 missed the measured gap by 0.7 eV on average."}, "notes": ["The least direct gap is taken within one spin.", "That is with the moments along c, and is only an estimate, since a magnet's band edges may be other states in the two methods.", "Coordinates of k are in the reciprocal axes of the conventional cell.", "The remaining notes are on the crystal's structure and ground state.", "r²SCAN can choose the wrong magnetic order, or give one to a crystal that really has none."], "caution": "The crystal's structure or ground state is in some doubt; see the notes after the results.", "structure": {"cell": {"a": 5.39, "b": 5.405, "c": 17.007, "alpha": 81.05, "beta": 89.74, "gamma": 89.83}, "sites": [["Sr", "1a", -0.001, -0.0035, 0.0032], ["Bi", "1a", 0.0168, 0.9006, 0.3026], ["Bi", "1a", 0.4796, 0.3955, 0.3038], ["Bi", "1a", 0.4875, 0.6748, 0.7391], ["Bi", "1a", 0.5196, 0.5077, 0.0253], ["Bi", "1a", 0.5152, 0.8249, 0.4554], ["Bi", "1a", 0.9727, 0.3275, 0.4565], ["Bi", "1a", 0.9943, 0.1473, 0.749], ["Ti", "1a", 0.0027, 0.4221, 0.1369], ["Ti", "1a", 0.4814, 0.1836, 0.6199], ["Ti", "1a", 0.4864, 0.0587, 0.8759], ["Ti", "1a", 0.4872, 0.9343, 0.1377], ["Ti", "1a", 0.9973, 0.5543, 0.8775], ["Ti", "1a", 0.9922, 0.674, 0.6191], ["O", "1a", 0.0306, 0.3614, 0.2409], ["O", "1a", 0.0749, 0.565, 0.7516], ["O", "1a", 0.182, 0.3613, 0.621], ["O", "1a", 0.1826, 0.84, 0.8743], ["O", "1a", 0.2376, 0.5929, 0.3784], ["O", "1a", 0.2425, 0.6866, 0.1062], ["O", "1a", 0.2532, 0.0932, 0.3781], ["O", "1a", 0.2424, 0.19, 0.1044], ["O", "1a", 0.275, 0.321, 0.8866], ["O", "1a", 0.2849, 0.8639, 0.6246], ["O", "1a", 0.4186, 0.0794, 0.7506], ["O", "1a", 0.455, 0.8798, 0.2415], ["O", "1a", 0.5316, 0.9429, 0.9823], ["O", "1a", 0.5612, 0.2271, 0.517], ["O", "1a", 0.6987, 0.758, 0.844], ["O", "1a", 0.7302, 0.6727, 0.1168], ["O", "1a", 0.7006, 0.4275, 0.6582], ["O", "1a", 0.7358, 0.5893, 0.3782], ["O", "1a", 0.7517, 0.0905, 0.378], ["O", "1a", 0.7609, 0.9142, 0.6555], ["O", "1a", 0.7382, 0.1868, 0.1136], ["O", "1a", 0.7802, 0.2537, 0.8572], ["O", "1a", 0.9266, 0.7213, 0.5154], ["O", "1a", 0.9325, 0.5067, 0.9848]], "relaxed_in": "r²SCAN", "starting_structure": "a guess, made by putting other elements into another crystal's structure, and relaxing or resizing it with learned potentials"}, "values": {"band_gap_eV": 0.81, "gap_type": "between opposite spins", "valence_top_at": "zone-boundary point k = (0.5, 0.5, 0)", "conduction_bottom_at": "zone-boundary point k = (0, 0, 0.5)", "least_direct_gap_eV": 1.17, "least_direct_gap_at": "zone-boundary point k = (0, 0, 0.5)", "band_gap_with_spin_orbit_eV": 0.81, "sizes_of_the_largest_moments_within_atomic_spheres_μB": {"O": 0.24}}, "ground_state": {"method": "r²SCAN", "program": "dft", "energy_above_hull_meV_per_atom": 18, "band_gap_eV": 0.24, "band_gap_with_spin_orbit_eV": 0.24, "magnetic_order": "ferromagnetic", "kind_of_order_is_decided_in_this_method": false}, "notes_on_the_results": {"notes": ["The valence top is in the majority spin, and the conduction bottom in the other.", "Spin–orbit coupling doesn't change the gap in r²SCAN on this structure, and so is taken not to change HSE06's.", "The coupling changes the ground state's gap by at most a third, and on average narrows its direct gaps by under a third of the least one, so the bands are taken not to be inverted by it.", "The remaining notes are on the crystal's structure and ground state.", "The magnetic order is undecided, since the lowest states are too close to rank with confidence.", "The gap depends on the order: in r²SCAN and on the same k-points, another state, with opposed spins and no net moment, has a gap that is 0.22 eV wider.", "The ground state's band edges weren't searched for again with spin–orbit coupling, so its gap with that may be too wide."]}, "run_times": {"this_property": ["HSE06 single point with band energies, 2 runs (38 atoms, 16 k-points, spin-polarised): 2.0 min (bands at 6 k-points) and 2.2 min (bands at 7 k-points) on 32 vCPUs (AMD EPYC).", "PBEsol+U single point (38 atoms, 9 k-points, spin-polarised): 47 s on 4 vCPUs (AMD EPYC).", "HSE06 single point (38 atoms, 16 k-points, spin-polarised): 2.7 min on 16 vCPUs (AMD EPYC).", "Together these used 3.0 vCPU-hours."]}}